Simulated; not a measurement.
{"formula": "FrCuMgSe2", "space_group": "Cmme", "property": "orbital make-up of the electronic states", "method": {"name": "r²SCAN+rVV10, with Löwdin's projections of the states", "program": "our DFT code", "known_error": "In our tests on 61 crystals, our DFT code and VASP agreed within 0.05 eV on a centre and 1 point on a share nine times in ten, but another choice of orbitals often changes a share by 10 to 60% of itself, and typically moves a centre by 0.1 eV, or by 0.3 for an early metal's d and 0.7 for a metal's p."}, "notes": ["Our DFT code projects the states on free atoms' orbitals, made orthogonal by Löwdin's method, and our own script averages over energy, so counts and shares are approximate.", "A shell's centre is the mean energy of the middle 80% of its filled states, over all its element's atoms, and its marks are the means around their 10% and 90% points. Its count includes its share of the bonds, so a formally empty shell has one too.", "Energies are from the valence-band top, and states are counted down to −12 eV, or −17 for Se 4p. A shell may have gaps between its marks, so its centre is a mean and needn't be a level. Weight in a distant band can pull a mark far out, and the centre too.", "The shares of the highest filled and the lowest empty state are means over any states that are degenerate with them. Those within 0.3 eV can differ, since a flatter band nearby can outweigh that state.", "These states are calculated without spin–orbit coupling, which would split Se 4p.", "The remaining notes are on the crystal's structure and ground state.", "Nearly all the compounds of Fr from which the hull is built are copies of like elements' compounds, so a missing competing phase is likelier than usual.", "r²SCAN+rVV10 puts Cu's and Ag's filled d levels too high, so such a compound's gap is typically 0.6 to 1.1 eV too narrow, and can close."], "caution": "Some of these results are doubtful; see the notes after them.", "structure": {"cell": {"a": 6.433, "b": 14.713, "c": 6.098}, "sites": [["Fr", "4g", 0, 0.25, 0.2301], ["Cu", "4c", 0, 0, 0], ["Mg", "4b", 0.25, 0, 0.5], ["Se", "8m", 0, 0.1027, 0.723]], "relaxed_in": "r²SCAN+rVV10", "starting_structure": "a guess, made by putting other elements into another crystal's structure, with its cell estimated from like compounds, by learned potentials and a fit to DFT's volumes"}, "values": {"filled_shells": {"Cu 3d": {"electrons_per_atom": 9.8, "centre_eV": -1.2, "lower_mark_eV": -2.6, "upper_mark_eV": -0.4}, "Se 4p": {"electrons_per_atom": 5.2, "centre_eV": -2.24, "lower_mark_eV": -3.7, "upper_mark_eV": -0.6}}, "shares_within_0.3_eV_of_the_valence_band_top_percent": {"Cu 3d": 61, "Se 4p": 28, "the rest": 11}, "shares_within_0.3_eV_of_the_conduction_band_bottom_percent": {"Se 4p": 4, "Cu 3d": 1, "the rest": 94}, "shares_of_the_highest_filled_state_percent": {"Cu 3d": 65, "Se 4p": 21, "the rest": 14}, "shares_of_the_lowest_empty_state_percent": {"Se 4p": 3, "the rest": 97}}, "ground_state": {"method": "r²SCAN+rVV10", "program": "our DFT code", "energy_above_hull_meV_per_atom": 1, "magnetic_order": "none"}, "notes_on_the_results": {"notes": ["The rest of the states lies in shells that aren't named, such as most elements' outer s, or in no orbital, as between the atoms. At the conduction-band bottom it is so large that the named shells are a poor description. Most metals' empty p shells aren't projected on, so their neighbours' counts and shares take in part of that weight."]}, "run_times": {"this_property": ["Our DFT code, r²SCAN+rVV10 single point with density of states (10 atoms, 100 k-points, 900-point k-mesh for the density of states): 75 s on 16 vCPUs (Intel Xeon)."]}}